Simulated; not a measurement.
{"subject": "a clean grain boundary", "material": "TiB2 (AlB2 type)", "boundary": "(20-23)[1-210] symmetric tilt boundary", "method": "Plane-wave PAW DFT in our DFT code, at 0 K, without vibrations or spin–orbit coupling. The cell is a periodic bicrystal of 90 atoms, with two equivalent boundaries about 13 Å apart. r²SCAN relaxed its atoms (to 0.01 eV/Å, from a shaken start in place of the program's test for saddles) and its third vector, with the other two held at r²SCAN's bulk lattice. The boundary's energy is the bicrystal's excess over the perfect crystal, on the same k-points in the plane. The work of separation is the energy to part one boundary into two faces in 2 times its repeat, so it has no plastic work and no larger reconstruction. The faces are as the cut leaves them, and may keep part of the boundary. They may also be rough, or rebuild within that repeat as they relax. r²SCAN relaxed the faces on a coarser mesh, and their energy is on one as fine as the bicrystal's. Wherever its k-points in the plane aren't the bicrystal's, the work counts from a further single point of the bicrystal on them. The values in PBEsol and RPBE are single points on r²SCAN's structures, scaled evenly to each method's own bulk volume. The bicrystal's mesh has 112 k-points, a Gaussian smearing of 0.15 eV is extrapolated to none, and the smooth cutoff's middle is 450 eV in r²SCAN, 450 eV in PBEsol and 450 eV in RPBE. The search for lower electronic states was on for these energies.", "search": "Potentials only proposed the structures. 439 trials, many with annealing, varied the grains' slide and the boundary's number of atoms, in repeats of up to 2 coincidence cells, at the crystal's own composition. Most ran on the learned potential NEP89, and the learned potential PET-MAD ranked the best. The first two searches, which were independent, ended on the same energy. r²SCAN relaxed 4 candidates, and this is the lowest that ended soundly, or the simplest within 0.003 J/m² plus 0.7% of it. The cut is the weaker in r²SCAN of the two weakest that the potential found in 711 trials, in the boundary's own repeat and a larger one. It tried flat and wavy cuts, and others from annealing which side each atom goes to, on a fitted count of broken bonds.", "lab_check": "Our energies of conducting compounds' boundaries have no lab check, as we found no usable measurement.", "our_tests": "These are of samples from all our crystals. Of 62 boundaries searched again, about three times as long and from other seeds, 4 fell by 3 to 5% in energy and no other by over 1%. In 30, grains 1.7 times as thick changed the energy by 1.3% on average (at most 6.5%), and the excess volume by 0.03 Å (10% of its mean). Relaxing 13 again, with no symmetry and the program's own tolerances and test for saddles, left 12 within 0.5%, while one grain of the other transformed. On six, VASP's r²SCAN was within 3% of our DFT code's in the work of separation, and in the energy within 4%, or 0.003 J/m² for a twin of 0.02.", "doubts": ["Its work of separation is an upper bound, as a larger repeat or a further search may find a weaker cut."], "geometry": {"relation": "The upper grain is the lower one turned by 180° about the boundary's normal.", "disorientation_deg": 79, "lower_grain's_directions": {"x": "[1-210]", "y": "[30-3-4]"}, "r²SCAN_lattice_constants_A": [3.025, 3.025, 3.222], "in_series": ["symmetric tilt about [1-210], at 79° (the tilt angle, which is 0° on (0001))", "twins by 180° about the boundary's normal"]}, "boundary_energy_J_m2": {"r²SCAN": 3.444, "PBEsol": 3.446, "RPBE": 3.196}, "r²SCAN_plain_faces": {"about": "r²SCAN relaxed the perfect crystal's slab, 14 Å thick or more and in its smallest repeat, at the flat cut on this plane that the potential found weakest. Where the grains' planes differ, it's the mean of their two slabs. The work to those faces is the work of that cleaving less the boundary's energy.", "work_of_cleaving_the_perfect_crystal_J_m2": 7.25, "work_of_separation_to_those_faces_J_m2": 3.81}, "r²SCAN_form": {"about": "A bond joins unlike atoms within 2.97 Å, so any between like atoms go uncounted. An atom is disturbed if its nearest shells, of twelve or more atoms, lie, as a root mean square, over a tenth of the shortest bond from their places in either grain. A hole's radius is the distance from its middle to the nearest nucleus. Counts are for one boundary.", "excess_volume_A3_per_A2": 0.29, "repeat_in_coincidence_cells": 1, "repeat's_area_A2": 30.7, "the_boundary's_plane_is": "a mirror", "disturbed_atoms_per_nm2": 42.3, "net_bonds_missing_per_nm2": 26.0, "bonds_cut_in_separation_per_nm2": 32.5, "shortest_distances_A": {"bicrystal": {"B–B": 1.71, "B–Ti": 2.21, "Ti–Ti": 2.43}, "bulk": {"B–B": 1.75, "B–Ti": 2.38, "Ti–Ti": 3.02}}, "roomiest_hole's_radius_A": {"bicrystal": 2.03, "bulk": 1.63}}, "r²SCAN_sites": {"about": "The 9 most disturbed of the boundary's unlike sites, and then the bulk's.", "columns": ["element", "height_over_the_boundary_A", "in_each_repeat", "bonds", "shortest_bond_A", "mean_bond_A", "voronoi_volume_A3", "bader_charge_e"], "rows": [["B", 0.0, 1, 5, 2.32, 2.34, 9.5, -1.13], ["B", 0.0, 1, 7, 2.43, 2.55, 8.7, -0.7], ["B", 1.0, 2, 4, 2.31, 2.41, 8.0, -0.36], ["Ti", 1.22, 2, 9, 2.21, 2.35, 11.0, 1.34], ["Ti", 0.0, 1, 12, 2.41, 2.43, 11.4, 1.51], ["B", 0.86, 2, 5, 2.34, 2.39, 7.4, -0.77], ["Ti", 1.73, 2, 11, 2.32, 2.38, 10.7, 1.55], ["B", 1.69, 2, 5, 2.32, 2.34, 8.3, -0.74], ["B", 2.85, 2, 6, 2.25, 2.33, 7.4, -0.86], ["Ti", "bulk", null, 12, 2.38, 2.38, 10.3, 1.54], ["B", "bulk", null, 6, 2.38, 2.38, 7.6, -0.77]]}, "r²SCAN_other_forms": [{"repeat_in_coincidence_cells": 1, "boundary_energy_J_m2": 3.791, "excess_volume_A3_per_A2": 0.08}, {"repeat_in_coincidence_cells": 2, "boundary_energy_J_m2": 3.914, "excess_volume_A3_per_A2": 0.44}], "r²SCAN_structure": {"about": "The relaxed bicrystal, in Cartesian Å. One boundary lies at z = 12.75, and the other at about 0.", "cell": [[3.025, 0.0, 0.0], [-1.512, 10.163, 0.0], [0.0, 0.0, 25.502]], "atoms": ["B 1.51 7.49 0.00", "B 1.51 2.65 0.00", "Ti 1.51 5.08 0.00", "B 0.00 3.38 0.86", "B 1.51 8.89 1.00", "Ti 0.00 1.03 1.22", "B 0.00 9.50 1.69", "Ti 0.00 7.15 1.73", "B 0.00 4.79 1.87", "B 1.51 5.45 2.44", "Ti 1.51 3.07 2.62", "B 1.51 0.67 2.85", "B 0.00 1.36 3.40", "Ti 1.51 9.15 3.48", "B 1.51 6.80 3.54", "B 0.00 7.45 4.14", "Ti 0.00 5.09 4.26", "B 0.00 2.73 4.45", "B 1.51 3.40 5.00", "Ti 1.51 1.03 5.16", "B 0.00 8.80 5.26", "B 1.51 9.48 5.82", "Ti 1.51 7.11 5.94", "B 1.51 4.75 6.09", "B 0.00 5.41 6.66", "Ti 0.00 3.06 6.81", "B 0.00 0.68 6.93", "B 1.51 1.36 7.50", "Ti 0.00 9.14 7.59", "B 0.00 6.76 7.75", "B 1.51 7.43 8.30", "Ti 1.51 5.08 8.49", "B 1.51 2.71 8.61", "B 0.00 3.36 9.21", "Ti 0.00 1.02 9.27", "B 1.51 8.81 9.35", "B 0.00 9.49 9.90", "Ti 0.00 7.09 10.13", "B 0.00 4.71 10.31", "B 1.51 5.37 10.88", "Ti 1.51 3.01 11.02", "B 1.51 0.66 11.06", "Ti 1.51 9.14 11.53", "B 0.00 1.27 11.75", "B 1.51 6.78 11.89", "B 0.00 2.67 12.75", "B 0.00 7.51 12.75", "Ti 0.00 5.09 12.75", "B 1.51 6.78 13.61", "B 0.00 1.27 13.75", "Ti 1.51 9.14 13.97", "B 1.51 0.66 14.44", "Ti 1.51 3.01 14.48", "B 1.51 5.37 14.63", "B 0.00 4.71 15.19", "Ti 0.00 7.09 15.37", "B 0.00 9.49 15.60", "B 1.51 8.81 16.16", "Ti 0.00 1.02 16.23", "B 0.00 3.36 16.29", "B 1.51 2.71 16.89", "Ti 1.51 5.08 17.01", "B 1.51 7.43 17.20", "B 0.00 6.76 17.75", "Ti 0.00 9.14 17.91", "B 1.51 1.36 18.01", "B 0.00 0.68 18.57", "Ti 0.00 3.06 18.69", "B 0.00 5.41 18.84", "B 1.51 4.75 19.41", "Ti 1.51 7.11 19.56", "B 1.51 9.48 19.68", "B 0.00 8.80 20.25", "Ti 1.51 1.03 20.34", "B 1.51 3.40 20.50", "B 0.00 2.73 21.05", "Ti 0.00 5.09 21.24", "B 0.00 7.45 21.37", "B 1.51 6.80 21.96", "Ti 1.51 9.15 22.02", "B 0.00 1.36 22.10", "B 1.51 0.67 22.65", "Ti 1.51 3.07 22.88", "B 1.51 5.45 23.06", "B 0.00 4.79 23.63", "Ti 0.00 7.15 23.77", "B 0.00 9.50 23.81", "Ti 0.00 1.03 24.29", "B 1.51 8.89 24.50", "B 0.00 3.38 24.65"]}, "notes_on_the_results": {"doubts": ["In r²SCAN the cleaved cell is spin-polarised."]}, "run_times": ["search for the boundary's low forms, on the learned potential NEP89 (in LAMMPS) and the learned potential PET-MAD, 2 runs: 336 to 387 s each on 16 vCPUs (Intel Xeon).", "r²SCAN relaxation of the bulk, in our DFT code (3 atoms): 21 s on 16 vCPUs (AMD EPYC).", "r²SCAN relaxation of one form of the boundary, with single points of it and of the perfect crystal, in our DFT code, 3 runs (90 atoms): 141 to 230 s each on 16 vCPUs (AMD EPYC, Intel Xeon).", "r²SCAN relaxation of one form of the boundary, with single points of it and of the perfect crystal, in our DFT code (174 atoms): 234 s on 32 vCPUs (AMD EPYC).", "r²SCAN single points of the bicrystal and the perfect crystal, in our DFT code (90 atoms): 850 s on 16 vCPUs (AMD EPYC).", "search for the weakest cut, on the learned potential PET-MAD, 2 runs (90 to 180 atoms): 71 to 125 s each on 16 vCPUs (AMD EPYC, Intel Xeon).", "r²SCAN relaxation and single point of the cleaved cell, in our DFT code, 5 runs (51 to 180 atoms): 46 to 108 s each on one H100.", "search for the weakest cut, by annealing on broken bonds and then on the learned potential PET-MAD, 2 runs (90 to 180 atoms): 180 to 215 s each on 16 vCPUs (AMD EPYC, Intel Xeon).", "r²SCAN single point of the bicrystal, on the k-points of its wider cleaved cell, in our DFT code (90 atoms): 64 s on one H100.", "PBEsol relaxation of the bulk, in our DFT code (3 atoms): 17 s on 16 vCPUs (AMD EPYC).", "PBEsol single points of the bicrystal and the perfect crystal, in our DFT code (90 atoms): 25 s on one H100.", "PBEsol single point of the cleaved cell, in our DFT code (180 atoms): 36 s on one H100.", "PBEsol single point of the bicrystal, on the k-points of its wider cleaved cell, in our DFT code (90 atoms): 27 s on one H100.", "RPBE relaxation of the bulk, in our DFT code (3 atoms): 17 s on 16 vCPUs (AMD EPYC).", "RPBE single points of the bicrystal and the perfect crystal, in our DFT code (90 atoms): 32 s on one H100.", "RPBE single point of the cleaved cell, in our DFT code (180 atoms): 49 s on one H100.", "RPBE single point of the bicrystal, on the k-points of its wider cleaved cell, in our DFT code (90 atoms): 25 s on one H100.", "r²SCAN single points of the bicrystal and the perfect crystal, in our DFT code, 2 runs (90 to 174 atoms): 45 to 57 s each on one H100.", "search for the perfect crystal's weakest flat cut, on the learned potential PET-MAD (51 atoms): 34 s on 8 vCPUs (AMD EPYC)."]}